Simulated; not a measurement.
{"material": "R-3m LiRhO₂(0001) on P6₃/mmc MoS₂(0001)", "family": "junctions of semiconductors and insulators", "design": {"substrate": "MoS2", "film": "LiRhO2", "fit": 1}, "method": "One abrupt interface between two stoichiometric slabs in vacuum, at 0 K, with the film strained to the substrate. Indices are on the axes of each space group's standard setting. Each crystal was relaxed beforehand in r²SCAN+rVV10 in VASP. The learned potential PET-MAD ranked its faces and endings, and with D3 chose the arrangement, and but for magnetic metals and some other magnets set the film's thinning and inner displacements and each slab's far face, which DFT holds as they are. r²SCAN+rVV10 in our DFT code (PAW, 480 eV, dipole correction) relaxed up to 6 Å on each side of the interface, and the same atoms of each slab alone, for up to three pairs of endings. The values are those of the pair with the highest work of separation less the cost of its two cuts, which is the potential's less what the bare slabs gain in DFT. Band edges are those of the unstrained bulk crystals in HSE06, plus any spin–orbit shift from r²SCAN in VASP, lined up by the atoms' potentials in each slab's middle, and followed to the interface along any field there.", "check_against_measurements": {"summary": "The valence offsets were compared with published measurements on 103 pairs, whatever face was measured, and the conduction offsets on 40, many of them derived from measured gaps. They were 0.91 and 0.93 eV off (root mean square). Half of the valence offsets were within 0.38 eV, but 19 missed by over 1 eV, and the worst by 3.9 eV. Sorted afterwards, those with a face that is said to be made neutral by a partly filled plane, or with a warning of a field, did no better than predicting no change, and those with a gap of over 6 eV were about 1.2 eV off. The work and the dipole are unchecked. About a fifth of the library was added after this comparison: most of its magnets, ordered alloys and semimetals, every crystal of over 24 atoms, and those with Pr, Nd or a noble gas.", "properties": {"valence offset": {"bar": "missed, with a mean error in a change of 0.92 eV, against a bar of 0.35 and 1.76 for predicting no change", "least_change_taken_as_resolved": "0.95 eV"}, "conduction offset": {"bar": "missed, with a mean error in a change of 0.70 eV, against a bar of 0.35 and 1.42 for predicting no change", "least_change_taken_as_resolved": "0.95 eV"}}}, "known_limit": "Our DFT code often warns that a k-mesh, which is shifted off Γ, lacks the crystal's symmetry. For 107 bulk crystals with that warning, the HSE06 gaps were within 0.1 eV of VASP's. Its effect on the slabs is untested.", "warnings": ["Nothing tests how far the two crystals would react in time, or whether this interface could be grown. Other faces, endings or oxygen contents can give very different values."], "caution": "Some of these results are doubtful; see the notes after them.", "substrate": {"formula": "MoS2", "space_group": "P6_3/mmc", "lattice_lengths_A": [3.175, 3.175, 12.402], "face": "(0001)", "cells_in_the_ending": 1, "outer_planes_before_relaxing": "S, Mo at 1.6 Å", "on_the_relaxed_bare_face": "each element's outermost atom lies at a depth of 0.0 Å for S and 1.6 Å for Mo", "hse06_gap_eV": 1.45, "r2scan_rvv10_gap_without_spin_orbit_coupling_eV": 1.01, "spin_orbit_coupling_included": true, "bare_ionisation_energy_eV": 5.73, "bare_electron_affinity_eV": 4.29}, "film": {"formula": "LiRhO2", "space_group": "R-3m", "lattice_lengths_A": [3.034, 3.034, 13.973], "face": "(0001)", "cells_in_the_ending": 2, "outer_planes_before_relaxing": "Li, O₂ at 1.2 Å, Rh₂ at 2.3 Å", "on_the_relaxed_bare_face": "each element's outermost atom lies at a depth of 0.0 Å for Li, 0.8 Å for O and 1.8 Å for Rh", "note": "The lattice lengths are the unstrained crystal's, and the bare levels the strained film's.", "hse06_gap_eV": 3.38, "r2scan_rvv10_gap_without_spin_orbit_coupling_eV": 1.85, "spin_orbit_coupling_included": true, "bare_ionisation_energy_eV": 4.22, "bare_electron_affinity_eV": 0.84}, "fit": "2 cells of LiRhO₂(0001) on 2 of MoS₂(0001), with [1-210] along [11-20], in 17.5 Å² and 56 atoms; the film is strained by +4.6% and +4.6% in the plane and −4.3% along its normal", "values": {"valence_offset_eV": -0.01, "conduction_offset_eV": 1.93, "work_of_separation_J_per_m2": 0.53, "shortest_distance_across_A": 2.71, "interface_dipole_eV": -1.52, "alignment": "between types I and II, as the two valence edges are nearly level"}, "standard_errors": {}, "definitions": {"valence_offset_eV": "The film's valence edge less the substrate's.", "conduction_offset_eV": "The film's conduction edge less the substrate's.", "work_of_separation_J_per_m2": "The energy to part the interface into two relaxed slabs, with the film still strained.", "shortest_distance_across_A": "The shortest distance between an atom of the substrate and one of the film.", "interface_dipole_eV": "How far joining raises the film's levels against the substrate's, from where a common vacuum level puts them."}, "search": ["the learned potential PET-MAD, with D3's dispersion, relaxed 32 placings, and has a work of separation of 0.76 J/m² for this one", "MoS₂ ends, before relaxing and in one cell of its face, in S, Mo at 1.6 Å", "LiRhO₂(0001) is made neutral by a partly filled outer plane, and ends, before relaxing and in 2 cells of its face, in Li, O₂ at 1.2 Å, Rh₂ at 2.3 Å"], "other_endings": [], "bonding": "shortest distance across 2.71 Å (Li–S, the film's atom first); contacts within 1.17 times their covalent radii and 0.7 Å of both atoms' shortest: Li–S 17.2 per nm² at 2.71–2.72 Å", "structure": {"cell_A": [[3.175, 0.0, 0.0], [0.0, 5.499, 0.0], [0.0, 0.0, 53.76]], "symbols": "S Mo S S Mo S S Mo S S Mo S S Mo S S Mo S S Mo S S Mo S Li O O Rh Rh O O Li Li O O Rh Rh O O Li Li O O Rh Rh O O Li Li O O Rh Rh O O Li", "substrate_atoms": 24, "positions_from_the_learned_potential_A": [[1.59, 0.92, 6.59], [3.17, 1.83, 8.15], [1.59, 0.92, 9.7], [3.17, 1.83, 12.75], [1.59, 0.92, 14.31], [3.17, 1.83, 15.87], [1.59, 0.92, 18.96], [3.17, 1.83, 20.51], [1.59, 0.92, 22.07], [0.02, 1.84, 25.07], [1.61, 0.93, 26.63], [0.02, 1.83, 28.19], [3.17, 3.67, 6.59], [1.59, 4.58, 8.15], [3.17, 3.67, 9.7], [1.59, 4.58, 12.75], [-0.0, 3.67, 14.31], [1.59, 4.58, 15.87], [-0.0, 3.67, 18.96], [1.59, 4.58, 20.51], [-0.0, 3.67, 22.07], [1.61, 4.59, 25.07], [0.02, 3.66, 26.63], [1.61, 4.6, 28.18], [1.62, 2.66, 47.17], [0.03, 3.55, 46.44], [1.62, 0.93, 46.35], [1.62, 4.55, 45.43], [0.03, 1.78, 45.34], [0.03, 5.41, 44.4], [1.62, 2.75, 44.37], [0.04, 3.63, 43.17], [1.63, 0.87, 43.14], [1.62, 4.54, 41.95], [0.03, 1.79, 41.95], [0.03, 5.46, 40.95], [1.62, 2.71, 40.95], [1.62, 0.87, 39.94], [0.03, 3.62, 39.94], [1.62, 4.54, 38.72], [0.03, 1.79, 38.72], [0.03, 5.46, 37.49], [1.62, 2.71, 37.49], [1.62, 0.87, 36.49], [0.03, 3.62, 36.49], [0.03, 1.79, 35.48], [1.62, 4.54, 35.48], [0.01, 5.49, 34.26], [1.6, 2.72, 34.23], [1.61, 0.91, 33.05], [0.03, 3.58, 33.08], [0.03, 1.78, 32.01], [1.61, 4.55, 32.1], [1.62, 2.78, 31.05], [0.03, 5.39, 31.12], [0.03, 3.68, 30.12]], "relaxed_positions_A": [[1.59, 0.92, 6.59], [3.17, 1.83, 8.15], [1.59, 0.92, 9.7], [3.17, 1.83, 12.75], [1.59, 0.92, 14.31], [3.17, 1.83, 15.87], [1.59, 0.92, 18.96], [3.17, 1.83, 20.51], [1.59, 0.92, 22.07], [0.02, 1.83, 25.1], [1.6, 0.93, 26.66], [0.02, 1.82, 28.22], [3.17, 3.67, 6.59], [1.59, 4.58, 8.15], [3.17, 3.67, 9.7], [1.59, 4.58, 12.75], [0.0, 3.67, 14.31], [1.59, 4.58, 15.87], [0.0, 3.67, 18.96], [1.59, 4.58, 20.51], [0.0, 3.67, 22.07], [1.6, 4.58, 25.1], [0.02, 3.66, 26.66], [1.6, 4.59, 28.21], [1.61, 2.67, 47.23], [0.03, 3.56, 46.5], [1.61, 0.93, 46.41], [1.61, 4.56, 45.49], [0.02, 1.78, 45.4], [0.02, 5.42, 44.46], [1.61, 2.75, 44.43], [0.03, 3.63, 43.23], [1.62, 0.87, 43.2], [1.61, 4.54, 42.02], [0.03, 1.79, 42.02], [0.03, 5.46, 41.01], [1.61, 2.71, 41.01], [1.61, 0.88, 40.01], [0.03, 3.63, 40.01], [1.61, 4.54, 38.78], [0.03, 1.79, 38.78], [0.03, 5.46, 37.56], [1.61, 2.71, 37.56], [1.61, 0.88, 36.55], [0.03, 3.63, 36.55], [0.03, 1.79, 35.55], [1.61, 4.54, 35.55], [0.01, 5.48, 34.32], [1.6, 2.72, 34.28], [1.61, 0.91, 33.06], [0.02, 3.6, 33.08], [0.02, 1.79, 32.04], [1.61, 4.56, 32.1], [1.61, 2.77, 31.07], [0.02, 5.42, 31.12], [0.02, 3.67, 30.21]], "largest_force_eV_per_A": 0.014}, "notes_on_the_results": {"warnings": ["LiRhO₂'s bare levels, and so the dipole, are those of its partly filled plane, and may be far from a real surface's. So may the line-up, where the crystals hardly bond.", "The joined cell has next to no gap in r²SCAN, so the offsets depend on how the states there are filled."]}, "run_times": ["structure search with the learned potential PET-MAD and D3 (56 atoms): 78 s on 16 vCPUs (Intel Xeon).", "r²SCAN+rVV10 potentials and edges of a bulk crystal in our DFT code, 2 runs (4 to 6 atoms): 5 to 7 s each on 16 vCPUs (AMD EPYC, Intel Xeon).", "HSE06 band edges of a bulk crystal in our DFT code, 2 runs (4 to 6 atoms): 5 to 6 s each on 16 vCPUs (AMD EPYC).", "r²SCAN+rVV10 relaxation of a slab in our DFT code, 3 runs (24 to 56 atoms): 17 to 214 s each on 16 vCPUs (AMD EPYC, Intel Xeon).", "r²SCAN+rVV10 single point of a slab in our DFT code, 3 runs (24 to 56 atoms): 18 to 69 s each on 16 vCPUs (AMD EPYC, Intel Xeon)."]}